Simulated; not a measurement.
{"formula": "La2YSbO7", "space_group": "Imma", "property": "lattice thermal conductivity", "of": {"temperature_K": 300}, "method": {"name": "the phonons' Boltzmann equation with three-phonon, four-phonon and isotope scattering, and wave-like tunnelling between branches, on forces from r²SCAN", "program": "The DFT code, phono3py 4.13 and FourPhonon 1.3, with our own scripts for the force constants", "known_error": "In our test of r²SCAN near 300 K on 44 crystals that are bonded in three dimensions, it lay typically 13% above single crystals' measured values and 50% above polycrystals', and one in ten was off by a factor of 2."}, "notes": ["The crystal is taken as perfectly ordered, and any mixing of its elements on one kind of site, as in a solid solution, would usually lower the conductivity, and greatly if their masses differ widely.", "The conductivity is a mean over directions, for the perfect lattice as it is at 0 K, whether or not that survives to this temperature.", "The force constants were fitted to the forces in 64 randomly displaced supercells, with Born charges found by perturbation theory with r²SCAN.", "The strongest bonds set the cubic forces' share, which says little of a loosely held atom.", "The carriers' medians are weighted by the heat that each mode carries, and that of the free path needn't be the product of the other two. These medians follow whichever modes still carry the heat, so more scattering can raise them.", "Branches are counted from the lowest at each wavevector.", "The phonons' mesh has 250 wavevectors, and a listed mode's share of the heat is that of all its equivalent wavevectors together. The modes nearest Γ also stand for the longer waves that the mesh misses, so their shares, and those of the lowest frequencies, depend on the mesh.", "Tunnelling between branches is in the conductivity, and is left out of the shares of the heat and of the medians.", "An element's sites are numbered in the order in which the structure lists them.", "Wavevectors q are in the reciprocal axes of the conventional cell.", "The values leave out spin–orbit coupling.", "The remaining notes are on the crystal's structure and ground state.", "The gap in r²SCAN is typically 20 to 30% too narrow, by our tests."], "structure": {"cell": {"a": 7.644, "b": 7.741, "c": 10.881}, "sites": [["La", "4a", 0, 0, 0], ["La", "4c", 0.25, 0.25, 0.25], ["Y", "4d", 0.25, 0.25, 0.75], ["Sb", "4b", 0, 0, 0.5], ["O", "4e", 0, 0.25, 0.1296], ["O", "4e", 0, 0.25, 0.4436], ["O", "4e", 0, 0.25, 0.857], ["O", "16j", 0.1899, 0.0252, 0.6231]], "relaxed_in": "r²SCAN", "starting_structure": "a guess, made by putting other elements into another crystal's structure, and relaxing or resizing it with learned potentials"}, "values": {"conductivity_W_per_m_K": 2.6, "conductivity_by_axis_W_per_m_K": {"a": 2.4, "b": 2.9, "c": 2.5}, "isotopically_pure_conductivity_W_per_m_K": 2.6, "conductivity_in_100_nm_grains_W_per_m_K": 1.9, "conductivity_by_axis_within_one_100_nm_grain_W_per_m_K": {"a": 1.7, "b": 2.2, "c": 1.8}, "frequency_below_which_heat_is_carried_in_100_nm_grains_cm-1": {"50%": 75, "90%": 346}, "percent_of_heat_by_the_lowest_three_branches_in_100_nm_grains": 38, "lattice_thermal_diffusivity_mm2_per_s": 1.1, "isochoric_heat_capacity_MJ_per_m3_K": 2.28, "heat_carriers": {"median_free_path_nm": 20, "median_speed_km_per_s": 3.2, "median_lifetime_ps": 5.3, "percent_of_heat_capacity_that_carries_half_the_heat": 0.39}, "frequency_below_which_heat_is_carried_cm-1": {"50%": 58, "90%": 266}, "percent_of_heat_by_frequency_cm-1": {"0 to 50": 42, "50 to 100": 30, "100 to 150": 9, "150 to 200": 5, "200 to 250": 4, "250 to 300": 2, "300 to 350": 2, "350 to 400": 1, "400 to 450": 1, "over 450": 5}, "percent_of_heat_by_branch": {"1": 5, "2": 30, "3": 9, "4": 19, "5": 6, "6": 1, "7 to 66": 29}, "modes_that_carry_the_most_heat": [{"branch": 4, "at": "q = (0, 0, 1/5)", "equivalent_wavevectors": 2, "frequency_cm-1": 39, "speed_km_per_s": 6.2, "lifetime_ps": 34, "percent_of_heat": 8.1}, {"branch": 2, "at": "q = (1/5, 0, 0)", "equivalent_wavevectors": 2, "frequency_cm-1": 31, "speed_km_per_s": 3.3, "lifetime_ps": 60, "percent_of_heat": 6.9}, {"branch": 2, "at": "q = (0, 1/5, 1/5)", "equivalent_wavevectors": 4, "frequency_cm-1": 36, "speed_km_per_s": 3.2, "lifetime_ps": 35, "percent_of_heat": 5.9}, {"branch": 4, "at": "q = (0, 1/5, 0)", "equivalent_wavevectors": 2, "frequency_cm-1": 58, "speed_km_per_s": 6.5, "lifetime_ps": 13, "percent_of_heat": 5.5}, {"branch": 2, "at": "q = (1/5, 0, 1/5)", "equivalent_wavevectors": 4, "frequency_cm-1": 38, "speed_km_per_s": 3.3, "lifetime_ps": 28, "percent_of_heat": 5.1}, {"branch": 2, "at": "q = (0, 1/5, 0)", "equivalent_wavevectors": 2, "frequency_cm-1": 34, "speed_km_per_s": 3.8, "lifetime_ps": 21, "percent_of_heat": 3.1}, {"branch": 5, "at": "q = (1/5, 1/5, 0)", "equivalent_wavevectors": 4, "frequency_cm-1": 76, "speed_km_per_s": 5.5, "lifetime_ps": 5.3, "percent_of_heat": 2.6}, {"branch": 4, "at": "q = (1/5, 0, 0)", "equivalent_wavevectors": 2, "frequency_cm-1": 53, "speed_km_per_s": 5.7, "lifetime_ps": 6.9, "percent_of_heat": 2.4}], "heat_capacity_weighted_anharmonic_linewidth_percent_of_frequency": 3.9, "cubic_forces_at_classical_thermal_displacements_percent_of_harmonic": 15, "four_phonon_percent_of_heat_carrying_phonons_scattering": 14, "tunnelling_percent_of_conductivity": 19}, "ground_state": {"method": "r²SCAN", "program": "dft", "energy_above_hull_meV_per_atom": 0, "magnetic_order": "none"}, "notes_on_the_results": {"notes": ["The conductivity would be 16% higher without four-phonon scattering, and unchanged in the relaxation-time approximation.", "Our own correction for the longest sound waves, which phono3py's mesh samples poorly, gives 15% of the conductivity.", "The grains' walls are taken to scatter every phonon. The conductivity in grains includes 0.49 W/(m K) of tunnelling, which was calculated again with the walls' scattering added to the modes' widths. The values by axis within one grain include tunnelling.", "Tunnelling isn't calculated again for the mean values without four-phonon scattering and with one isotope of each element, but is held at 0.49 W/(m K).", "By the fitted force constants, the lowest optical mode at Γ is 33 cm⁻¹, with 97% of its kinetic energy on La (78% on La2 and 19% on La1); and the lowest mode of the waves that double the cell, at the zone-boundary point q = (0, 0, 1), is 27 cm⁻¹, with 79% of its kinetic energy on La (79% on La2) and 13% on O. Under 40 cm⁻¹ the fit can be off by tens of cm⁻¹, and can hide a weak instability. A mode can be low because its atoms are heavy, so these shares needn't show which atom is held most loosely.", "A separate calculation of its harmonic spectrum, by frozen waves, found no imaginary mode at its own wavevectors."]}, "run_times": {"this_property": ["Drawing of randomly displaced supercells: 2 s on 4 vCPUs (AMD EPYC).", "r²SCAN single point, 52 runs: from 9 s (110 atoms, 2 k-points) to 38 s (110 atoms, 2×2×2 k-mesh) on 16 vCPUs (AMD EPYC), summing to 13 min.", "r²SCAN single point, 16 runs: from 16 s (88 atoms, 2 k-points) to 30 s (66 atoms, 4 k-points) on 4 vCPUs (AMD EPYC), summing to 6.5 min.", "r²SCAN DFPT permittivity and Born charges with their ground state (22 atoms, 3×3×3 k-mesh, further k-points of its own for the field's response): 19 s on 16 vCPUs (AMD EPYC).", "phono3py and FourPhonon, phonon Boltzmann transport with three-phonon scattering and randomly sampled four-phonon processes, after a fit of force constants to given forces (22 atoms, 250 three-phonon q-points): 5.3 min on 16 vCPUs (AMD EPYC).", "Together these used 5.5 vCPU-hours."]}}